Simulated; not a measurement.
{"reaction": "ScCp2Cl + SiH4 → Sc(SiH3)Cp2 + HCl", "what": "Silylation in the gas: the SiH3 of SiH4 takes the place of Cl on Sc, and that leaves with its H.", "abbreviations": {"Cp": "cyclopentadienyl, C5H5"}, "about": "One reaction of two uncharged molecules in the gas. The first is a precursor for atomic layer or chemical vapour deposition, a fragment of one or the product of its earlier exchanges, and the other a co-reactant, etchant, by-product or radical that it may meet. Such reactions run where doses overlap, and are only analogues of those on a surface. The reaction was listed by rule, so the same pair may react faster in another way, and its molecules may never have been made. Each is taken as a monomer, though some, such as BH3 and many of Al's, dimerise. Formulas show which atoms are joined, and no multiple bonds.", "method": {"program": "PySCF 2.15.1, in Gaussian basis sets with density fitting. Elements beyond Kr have scalar-relativistic core potentials, and lighter ones no relativity.", "search": "The learned potential OrbMol-v2 searched each molecule's shapes, conformers and spins. It sought the path from random guesses with the bonds half made, and by drawing the free molecules together, and followed each saddle down on both sides. Isomers of one complex are taken to interconvert freely.", "structures": "The lowest few forms of each molecule and the lowest path's saddles were relaxed in ωB97X-D3(BJ), in def2-TZVP with def2-SVP on C and H. So were that path's intermediates, and the reactants' complex and the deepest one where the potential binds them by over 34 kJ/mol, in one whole spin. That functional also gave the harmonic vibrations (by finite differences), the dipoles, the Mayer bond orders and the Hirshfeld charges, whose free atoms are spherical, spin-restricted Hartree–Fock ones.", "energies": "Single points on those structures in def2-TZVPD, with no counterpoise correction. ωB97M-V is the main method, and each molecule has the spin that is lowest in it. Open shells are unrestricted, and so is a singlet saddle, pair's complex or molecule with a partly filled d shell, where ωB97X-D3(BJ) finds that lower. Those states were tested for stability only in that functional, from which the others start. The d⁰ molecules of Cr, Ru and Os were tested too, unless a doubt says otherwise, but are taken as open shells only where all four functionals prefer that by 8 kJ/mol or more, since exact exchange favours it. Other singlet molecules are restricted and untested. r²SCAN has no exact exchange, and usually puts barriers too low. Spin–orbit coupling is left out, but for the levels of free O, OH and halogen atoms, which are from separate first-order PBE0 runs in our DFT code.", "thermal_terms": "Ideal gases at 1 bar, of rigid rotors with unscaled harmonic vibrations, each in one conformer. The entropy of modes under about 100 cm⁻¹ is damped by Grimme's formula. All the methods share these terms.", "rates": "Transition-state theory from the free reactants over each saddle, with Eckart's tunnelling. That is in series with their meeting, as hard spheres 5 Å across, and with the products' parting, by detailed balance with such a meeting (or for a single product, with its falling apart at kT/h). They're forward rates, in the limit of high pressure, with any complex in a steady state. An error of 10 kJ/mol changes one eightfold at 300 °C. The shared entropies' error can be tenfold too, and isn't in the spread."}, "known_errors": ["Against measurements on small molecules, ωB97M-V missed three of our five marks. Its reaction enthalpies are off by 7 kJ/mol on average (8%) in 27 cases with no transition metal, which passed, and by 20 (24%) in 14 with one, which missed. Its 16 rates of abstraction are off threefold on average, which passed. Its 12 other rates are off twentyfold, and their changes between like cases by 106%, which missed. The worst are its only two of transition metals: Ti(NMe2)4 with NH3 is ten million times too slow, for no known reason, and Fe(CO)4 with H2, which changes spin, 20,000 times too fast. Its 20 activation energies are off by 7 kJ/mol (42%), which missed. In that order CCSD(T), which lacks that Ti case, is off by 6%, 16%, elevenfold, eightfold and 21%. Four more cases have no calculated rate. Nearly all the rates are of silanes and germanes, and none is of Mo, W, Ru, Rh or Ir, nor of an exchange between centres, a silylation, an addition to an oxo or a transfer of O.", "In 47 random cases with a rate, most of them small, a separate search from other random starts gave one over ten times higher in 1 (2%), by 300,000 times, and over ten times lower in 2.", "DFT refines only the potential's lowest saddle for a stage, unless that fails. "], "molecules": {"ScCp2Cl": {"spin": "singlet", "reacting_bonds": ["Sc–Cl 2.37 Å, order 1.00"], "charges_e": ["Sc +0.44"], "dipole_D": 3.62, "symmetry_number": 1}, "SiH4": {"spin": "singlet", "reacting_bonds": ["H–Si 1.48 Å, order 0.96"], "dipole_D": 0.0, "symmetry_number": 12}, "Sc(SiH3)Cp2": {"spin": "singlet", "reacting_bonds": ["Sc–Si 2.69 Å, order 0.87"], "charges_e": ["Sc +0.39"], "dipole_D": 4.23, "symmetry_number": 1}, "HCl": {"spin": "singlet", "reacting_bonds": ["H–Cl 1.28 Å, order 0.99"], "dipole_D": 1.26, "symmetry_number": 1}}, "reaction_enthalpy_at_298_K_kJ_mol": {"ωB97M-V": 197.6, "PW6B95-D3(BJ)": 196.0, "PBE0-D3(BJ)": 186.5, "r²SCAN-D4": 200.8, "range": "14.3 kJ/mol, 7% of their mean size", "signs": "agree"}, "of_which_zero_point_kJ_mol": -6.2, "ωB97M-V_reaction_free_energy_at_1_bar_kJ_mol": {"100 °C": 196.1, "200 °C": 196.0, "300 °C": 195.8, "400 °C": 195.6}, "paths": [{"whole_spin": "singlet", "tries": 184, "path": "The lowest found. A lower one may exist.", "stages": [{"saddle_between": "the reactants' complex and the products' complex, by descents on the potential, whose saddle is like this one", "imaginary_mode_cm-1": "369i", "enthalpy_over_the_free_reactants_at_298_K_kJ_mol": {"ωB97M-V": 157.7, "PW6B95-D3(BJ)": 149.4, "PBE0-D3(BJ)": 139.3, "r²SCAN-D4": 149.9, "range": "18.4 kJ/mol, 12% of their mean size", "signs": "agree"}, "of_which_zero_point_kJ_mol": -1.4, "entropy_at_298_K_J_mol_K": -145.9, "parting": ["Sc–Cl 2.75 Å, order 0.40", "H–Si 2.27 Å, order 0.09"], "forming": ["Sc–Si 2.74 Å, order 0.79", "H–Cl 1.33 Å, order 0.80"], "charge_on_the_first_reactants_atoms_e": 0.16, "structure_Å": "Sc 0.00 0.00 0.00; C -1.27 0.77 -1.94; H -1.86 1.68 -1.85; C -1.71 -0.55 -1.67; H -2.72 -0.83 -1.37; C -0.63 -1.43 -1.90; H -0.65 -2.51 -1.78; C 0.49 -0.66 -2.30; H 1.48 -1.04 -2.55; C 0.09 0.70 -2.34; H 0.72 1.55 -2.61; C 1.20 2.09 0.36; H 0.96 2.95 -0.26; C 2.17 1.10 0.07; H 2.81 1.06 -0.81; C 2.16 0.16 1.14; H 2.79 -0.73 1.21; C 1.18 0.57 2.08; H 0.91 0.05 2.99; C 0.59 1.77 1.60; H -0.19 2.33 2.10; Cl -0.06 -2.49 1.16; Si -2.34 0.14 1.41; H -1.20 -1.82 1.32; H -2.33 0.70 2.80; H -2.99 -1.22 1.64; H -3.43 0.89 0.70"}], "lowest_complexes_found": [{"what": "the products' complex", "enthalpy_over_the_free_reactants_at_298_K_kJ_mol": {"ωB97M-V": 158.1, "PW6B95-D3(BJ)": 151.5, "PBE0-D3(BJ)": 141.6, "r²SCAN-D4": 154.1, "range": "16.5 kJ/mol, 11% of their mean size", "signs": "agree"}, "entropy_at_298_K_J_mol_K": -137.1, "parting": ["Sc–Cl 2.78 Å, order 0.39", "H–Si 2.39 Å, order 0.06"], "forming": ["Sc–Si 2.71 Å, order 0.81", "H–Cl 1.32 Å, order 0.82"], "charge_on_the_first_reactants_atoms_e": 0.15}]}], "rates": {"°C": [100, 200, 300, 400], "log10_rate_constant_cm3_per_molecule_and_s": {"ωB97M-V": [-36.9, -31.5, -28.1, -25.8], "PW6B95-D3(BJ)": [-36.6, -30.9, -27.5, -25.2], "PBE0-D3(BJ)": [-35.3, -29.9, -26.6, -24.4], "r²SCAN-D4": [-37.3, -31.4, -27.7, -25.3], "range": [2.0, 1.6, 1.5, 1.4]}, "ωB97M-V_log10_chance_per_collision": [-27.6, -22.1, -18.8, -16.5], "ωB97M-V_limited_at_300_°C_by": "a saddle", "ωB97M-V_tunnelling_factor_at_the_highest_saddle": [1.0, 1.0, 1.0, 1.0]}, "run_times": ["search over shapes, conformers and spins, with the learned potential OrbMol-v2, 3 runs (2 to 22 atoms): 10 to 123 s each on 4 vCPUs (AMD EPYC, Intel Xeon).", "ωB97X-D3(BJ) relaxations and vibrations, and single points in four functionals, in PySCF, 2 runs (22 to 25 atoms): 3,239 to 3,565 s each on 8 vCPUs (AMD EPYC).", "ωB97X-D3(BJ) relaxations and vibrations, and single points in four functionals, in PySCF, 2 runs (2 to 5 atoms): 8 to 24 s each on 4 vCPUs (AMD EPYC).", "search over shapes, conformers and spins, with the learned potential OrbMol-v2 (25 atoms): 132 s on 16 vCPUs (AMD EPYC).", "search for a reaction's path, with the learned potential OrbMol-v2, 2 runs (27 atoms): 1,315 to 1,610 s each on 16 vCPUs (AMD EPYC, Intel Xeon).", "ωB97X-D3(BJ) saddle search and vibrations, and single points in four functionals, in PySCF (27 atoms): 2,825 s on 16 vCPUs (Intel Xeon).", "ωB97X-D3(BJ) relaxation of a complex, its vibrations, and single points in four functionals, in PySCF (27 atoms): 3,584 s on 16 vCPUs (Intel Xeon)."]}